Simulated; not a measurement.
{"material": "Pm-3m TbMg(100) on P-1 HfZrO₄(001) [baddeleyite (001)]", "family": "metals on semiconductors and insulators", "design": {"substrate": "HfZrO4", "film": "TbMg", "fit": 1}, "method": "One abrupt interface between two stoichiometric slabs in vacuum, at 0 K, with the film strained to the substrate. Indices are on the axes of each space group's standard setting. Each crystal was relaxed beforehand in r²SCAN+rVV10 in VASP. The learned potential PET-MAD ranked its faces and endings, and with D3 chose the arrangement, and but for magnetic metals and some other magnets set the film's thinning and inner displacements and each slab's far face, which DFT holds as they are. r²SCAN+rVV10 in our DFT code (PAW, 480 eV, dipole correction) relaxed up to 6 Å on each side of the interface, and the same atoms of each slab alone, for up to three pairs of endings. The values are those of the pair with the highest work of separation less the cost of its two cuts, which is the potential's less what the bare slabs gain in DFT. Band edges are those of the unstrained bulk crystals in HSE06, plus any spin–orbit shift from r²SCAN in VASP, lined up by the atoms' potentials in each slab's middle, and followed to the interface along any field there.", "check_against_measurements": {"summary": "The barriers were compared with published measurements on 249 pairs, whatever face was measured and with a pair's two barriers related by its measured gap, and were 0.45 eV off for electrons and 0.53 for holes (root mean square), with the largest misses on wide gaps. Their differences between two substrates under one metal beat predicting none, though for electrons only narrowly without the gaps of over 5 eV, but those between two metals on one substrate didn't: they were 0.44 eV off against 0.38, though 70% of those measured at 0.2 eV or more had the right sign. The works were compared with those of 62 pairs, mostly from liquid drops on ceramics or glass and then raised by 28% (the median by which the solid metals' calculated surface energies exceed their liquids' measured surface tensions), and were 0.76 J/m² too high on average, most of all on nitrides, SiC and diamond, and their differences were worse than predicting none (1.04 against 0.54 J/m²). The dipole is unchecked. Where two metals' barriers were calculated to differ by 0.65 eV or more, the measured difference was typically a third of that, so a ranking of metals is the calculation's, and may not hold in real contacts. The 25 electron barriers that were calculated at 0.6 eV or less, with 1.5 eV or more for holes, were 0.5 eV too low on average. About a fifth of the library was added after this comparison: most of its magnets, ordered alloys and semimetals, every crystal of over 24 atoms, and those with Pr, Nd or a noble gas. Eleven electron barriers with those metals, seven of them Cr's, were then 0.77 eV off, or 0.43 without Cr on BN, which was 2.2 eV too low. Three more were stopped unfinished.", "properties": {"electron barrier": {"bar": "missed, with an error in a change of substrate of 0.63 eV, against a bar of 0.40 and 1.31 for predicting no change", "least_change_taken_as_resolved": "0.65 eV"}, "hole barrier": {"bar": "missed, with an error in a change of substrate of 0.80 eV, against a bar of 0.40 and 1.71 for predicting no change", "least_change_taken_as_resolved": "0.8 eV"}}, "failed": {"a barrier's change between two metals on one substrate": "an error of 0.44 eV, against a bar of 0.40 and 0.38 for predicting no change", "work of separation": "an error in a change of 1.04 J/m², against a bar of 0.45 and 0.54 for predicting no change"}}, "known_limit": "Against measurements of liquid metals on crystals with a gap, this method's works of separation did worse than predicting no change. They are those of ideal, clean faces, and can be many times the measured ones, above all on diamond, SiC and nitrides. Where our DFT code holds a lanthanide's 4f shell in the core, it uses pslibrary's PAW files with an added f projector. That projector was set by agreement with VASP, so a repeat in VASP isn't wholly independent.", "warnings": ["The 4f electrons of Tb are held in the core, as for a trivalent atom, by pslibrary's PAW files with an added f projector that was set by agreement with VASP.", "HfZrO₄ is a small ordered cell, which stands for a crystal whose mixed atoms are usually disordered. Its gap and band edges may differ from a random one's by a few tenths of an eV.", "Nothing tests how far the two crystals would react in time, or whether this interface could be grown. Other faces, endings or oxygen contents can give very different values."], "caution": "Some of these results are doubtful; see the notes after them.", "substrate": {"formula": "HfZrO4", "space_group": "P-1", "lattice_lengths_A": [5.118, 5.194, 5.295], "face": "(001)", "cells_in_the_ending": 1, "outer_planes_before_relaxing": "O, HfO at 0.8 Å, ZrO at 1.5 Å, O₂ at 2.5 Å (the cut goes through a plane of O₂, and leaves it partly filled, with O)", "on_the_relaxed_bare_face": "each element's outermost atom lies at a depth of 0.0 Å for O, 0.9 Å for Hf and 1.1 Å for Zr", "hse06_gap_eV": 5.37, "r2scan_rvv10_gap_without_spin_orbit_coupling_eV": 4.29, "spin_orbit_coupling_included": true, "bare_ionisation_energy_eV": 8.36, "bare_electron_affinity_eV": 2.99}, "film": {"formula": "TbMg", "space_group": "Pm-3m", "lattice_lengths_A": [3.788, 3.788, 3.788], "face": "(100)", "cells_in_the_ending": 1, "outer_planes_before_relaxing": "Tb, Mg at 1.9 Å", "on_the_relaxed_bare_face": "each element's outermost atom lies at a depth of 0.0 Å for Tb and 1.9 Å for Mg", "note": "The lattice lengths are the unstrained crystal's, and the bare levels the strained film's.", "bare_work_function_eV": 2.91}, "fit": "2 cells of TbMg(100) on 1 of HfZrO₄(001), with [01-1] along [100], in 26.6 Å² and 64 atoms; the film is strained by −3.0% and −4.5% in the plane and +5.4% along its normal", "values": {"electron_barrier_eV": 0.84, "hole_barrier_eV": 4.53, "work_of_separation_J_per_m2": 3.1, "shortest_distance_across_A": 2.24, "interface_dipole_eV": -0.92}, "standard_errors": {"work_of_separation_J_per_m2": 0.04, "electron_barrier_eV": 0.04, "hole_barrier_eV": 0.04, "interface_dipole_eV": 0.08}, "definitions": {"electron_barrier_eV": "The substrate's conduction edge less the Fermi level.", "hole_barrier_eV": "The Fermi level less the substrate's valence edge.", "work_of_separation_J_per_m2": "The energy to part the interface into two relaxed slabs, with the film still strained.", "shortest_distance_across_A": "The shortest distance between an atom of the substrate and one of the film.", "interface_dipole_eV": "How far joining raises the film's levels against the substrate's, from where a common vacuum level puts them.", "standard_errors": "Rough allowances for tied endings, a field in a slab, charge in r²SCAN's bands or a semimetal's gap on the k-mesh. They aren't statistical, and leave out the method's own error."}, "search": ["the learned potential PET-MAD, with D3's dispersion, relaxed 32 placings of 4 pairs of endings, and has a work of separation of 3.16 J/m² for this one", "HfZrO₄ ends, before relaxing and in one cell of its face, in O, HfO at 0.8 Å, ZrO at 1.5 Å, O₂ at 2.5 Å (the cut goes through a plane of O₂, and leaves it partly filled, with O)", "TbMg ends, before relaxing and in one cell of its face, in Tb, Mg at 1.9 Å", "HfZrO₄'s indices are on its ordered cell's axes, and its (001) is the (001) face of its parent baddeleyite", "the potential has no spin, and was given Y in place of Tb"], "other_endings": ["in the same DFT with HfZrO₄ ending in O, ZrO at 0.8 Å, HfO at 1.6 Å, O₂ at 2.5 Å (the cut goes through a plane of O₂, and leaves it partly filled, with O), which ranks 0.02 J/m² behind: electron barrier 0.75 eV, hole barrier 4.62 eV, dipole −0.77 eV and work of separation 3.03 J/m², with a bare ionisation energy of 8.30 eV for HfZrO₄ and Tb–O nearest across (its joined cell's furthest atom, of O, moved 0.47 Å)", "in the same DFT with HfZrO₄ ending in O, ZrO at 0.8 Å, HfO at 1.6 Å, O₂ at 2.5 Å (the cut goes through a plane of O₂, and leaves it partly filled, with O) and TbMg ending in Mg, Tb at 1.9 Å, which ranks 1.43 J/m² behind: electron barrier 0.72 eV, hole barrier 4.65 eV, dipole −0.17 eV and work of separation 1.63 J/m², with a bare ionisation energy of 8.30 eV for HfZrO₄, a bare work function of 3.48 eV for TbMg and Mg–O nearest across (its joined cell's furthest atom, of O, moved 0.34 Å)", "another pair of endings ties with the first, in this ranking or in the potential's alone, so its values could have come first"], "bonding": "shortest distance across 2.24 Å (Tb–O, the film's atom first); contacts within 1.17 times their covalent radii and 0.7 Å of both atoms' shortest: Tb–O 15.0 per nm² at 2.24–2.42 Å", "structure": {"cell_A": [[5.118, 0.0, 0.0], [0.012, 5.194, 0.0], [0.0, 0.0, 50.4]], "symbols": "O O Hf Zr O O O O Zr Hf O O O O Hf Zr O O O O Zr Hf O O O O Hf Zr O O O O Zr Hf O O O O Hf Zr O O O O Zr Hf O O Mg Tb Mg Tb Mg Tb Mg Tb Mg Tb Mg Tb Mg Tb Mg Tb", "substrate_atoms": 48, "positions_from_the_learned_potential_A": [[3.24, 4.13, 7.25], [0.47, 1.61, 7.57], [2.01, 2.87, 8.17], [4.38, 0.22, 8.38], [0.77, 4.18, 8.91], [2.8, 1.34, 9.31], [3.16, 3.84, 9.83], [5.11, 0.97, 10.35], [1.68, 5.0, 10.74], [3.93, 2.41, 11.12], [0.48, 3.55, 11.49], [2.36, 1.33, 12.07], [2.82, 3.97, 12.39], [4.67, 1.77, 13.06], [1.28, 2.84, 13.34], [3.49, 0.25, 13.77], [0.11, 4.36, 14.04], [1.91, 1.38, 14.75], [2.42, 3.87, 14.97], [4.22, 0.89, 15.68], [0.84, 5.0, 15.96], [3.05, 2.41, 16.38], [4.78, 3.48, 16.66], [1.48, 1.3, 17.37], [1.98, 3.94, 17.58], [3.81, 1.76, 18.28], [0.41, 2.83, 18.56], [2.62, 0.24, 18.99], [4.36, 4.34, 19.27], [1.04, 1.37, 19.98], [1.56, 3.86, 20.19], [3.35, 0.88, 20.91], [5.09, 4.99, 21.18], [2.19, 2.4, 21.61], [3.91, 3.47, 21.89], [0.63, 1.3, 22.6], [1.13, 3.96, 22.83], [2.95, 1.74, 23.58], [4.67, 2.82, 23.77], [1.76, 0.21, 24.2], [3.46, 4.28, 24.61], [0.23, 1.35, 25.17], [0.71, 3.88, 25.39], [2.53, 0.85, 26.45], [4.28, 4.95, 26.48], [1.35, 2.47, 26.71], [2.93, 3.58, 27.45], [0.12, 1.15, 27.74], [4.15, 5.08, 43.15], [4.14, 2.49, 41.1], [4.15, 5.08, 39.08], [4.14, 2.49, 37.09], [4.15, 5.08, 35.09], [4.14, 2.49, 33.11], [4.14, 5.11, 31.1], [4.15, 2.56, 29.03], [1.59, 2.49, 43.15], [1.59, 5.08, 41.1], [1.58, 2.49, 39.08], [1.59, 5.08, 37.09], [1.58, 2.49, 35.09], [1.58, 5.07, 33.09], [1.59, 2.46, 31.07], [1.6, 5.02, 28.84]], "relaxed_positions_A": [[3.24, 4.13, 7.25], [0.47, 1.61, 7.57], [2.01, 2.87, 8.17], [4.38, 0.22, 8.38], [0.77, 4.18, 8.91], [2.8, 1.34, 9.31], [3.16, 3.84, 9.83], [5.11, 0.97, 10.35], [1.68, 5.0, 10.74], [3.93, 2.41, 11.12], [0.48, 3.55, 11.49], [2.36, 1.33, 12.07], [2.82, 3.97, 12.39], [4.67, 1.77, 13.06], [1.28, 2.84, 13.34], [3.49, 0.25, 13.77], [0.11, 4.36, 14.04], [1.91, 1.38, 14.75], [2.42, 3.87, 14.97], [4.22, 0.89, 15.68], [0.84, 5.0, 15.96], [3.05, 2.41, 16.38], [4.78, 3.48, 16.66], [1.48, 1.3, 17.37], [1.98, 3.94, 17.58], [3.81, 1.76, 18.28], [0.41, 2.83, 18.56], [2.62, 0.24, 18.99], [4.36, 4.34, 19.27], [1.04, 1.37, 19.98], [1.56, 3.86, 20.19], [3.35, 0.88, 20.91], [5.09, 4.99, 21.18], [2.19, 2.4, 21.61], [3.91, 3.47, 21.89], [0.64, 1.28, 22.57], [1.12, 3.94, 22.82], [2.97, 1.7, 23.5], [4.67, 2.81, 23.78], [1.77, 0.23, 24.24], [3.43, 4.22, 24.61], [0.21, 1.36, 25.14], [0.7, 3.89, 25.42], [2.55, 0.92, 26.23], [4.26, 4.94, 26.48], [1.36, 2.47, 26.74], [2.86, 3.67, 27.45], [0.12, 1.12, 27.71], [4.11, 5.04, 43.26], [4.1, 2.44, 41.2], [4.11, 5.04, 39.19], [4.1, 2.44, 37.19], [4.11, 5.04, 35.2], [4.11, 2.45, 33.23], [4.08, 5.07, 31.18], [4.1, 2.53, 29.03], [1.54, 2.44, 43.26], [1.55, 5.04, 41.2], [1.54, 2.44, 39.19], [1.55, 5.04, 37.19], [1.54, 2.44, 35.2], [1.54, 5.03, 33.21], [1.55, 2.41, 31.14], [1.5, 4.97, 28.96]], "largest_force_eV_per_A": 0.044}, "notes_on_the_results": {"warnings": ["HfZrO₄'s bare levels, and so the dipole, are those of its partly filled plane, and may be far from a real surface's. So may the line-up, where the crystals hardly bond."]}, "run_times": ["structure search with the learned potential PET-MAD and D3 (64 atoms): 151 s on 16 vCPUs (AMD EPYC).", "r²SCAN+rVV10 potentials and edges of a bulk crystal in our DFT code (12 atoms): 6 s on 16 vCPUs (AMD EPYC).", "HSE06 band edges of a bulk crystal in our DFT code (12 atoms): 9 s on 16 vCPUs (AMD EPYC).", "r²SCAN+rVV10 relaxation of a slab in our DFT code, 7 runs (16 to 64 atoms): 31 to 307 s each on 16 vCPUs (Intel Xeon).", "r²SCAN+rVV10 single point of a slab in our DFT code, 7 runs (16 to 64 atoms): 17 to 170 s each on 16 vCPUs (AMD EPYC, Intel Xeon)."]}